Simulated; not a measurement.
{"series": "Adsorption of N2 on β-Si₃N₄(0001)", "what_changes": "how the surface is ended", "about": "These values are gathered from the members' own records, and the series may have further members that aren't given here. A pair of members is compared in the methods that have both. The methods disagree on it if two put it in opposite orders, each by more than any stated margin, and it's otherwise too close to tell if one is within that margin. Signs are counted likewise. A percentage is null where the mean size is within the margin. Agreement between methods doesn't show that they're right.", "quantities": [{"quantity": "adsorption energy, in eV", "methods_and_checks": ["Plane-wave PAW DFT, with one adsorbate in a periodic slab's cell. A learned potential proposed the poses, r²SCAN+rVV10 relaxed the best, and the other functionals took its lowest structure, which they relaxed again on metals and left as it was elsewhere, so another form may be lower in them. Each value is for the lowest structure found in which the adsorbate stays whole, counted from the clean slab and the free adsorbate, and is negative for binding. A member that reacted in every start, or in effect in its lowest structure, is missing. Reactions weren't searched for and no barrier was calculated, so a member with no remark on a lower product may be only metastable too. Members can also differ in their cell, as each one's coverage shows, and unlike surfaces in their slab's thickness and in how fully they're ended."], "members": [{"member": "bare β-Si₃N₄(0001)", "note": "0.7 per nm²; N bonded to the surface's Si at 2.00 Å; counted from a metastable form of the clean slab; its class is unchecked against measurements", "r²SCAN+rVV10": -0.62, "rev-vdW-DF2": -0.51, "RPBE-D3": -0.42, "HSE06-D3": -0.59, "ωB97M-V": -0.54}, {"member": "β-Si₃N₄(0001) with 6.0 F and 6.0 NH per nm²", "note": "0.7 per nm²; no bond to the surface; its class is unchecked against measurements", "r²SCAN+rVV10": -0.16, "rev-vdW-DF2": -0.14, "RPBE-D3": -0.16, "HSE06-D3": -0.16, "ωB97M-V": -0.16}, {"member": "β-Si₃N₄(0001) with 6.0 NH₂ and 6.0 NH per nm²", "note": "0.7 per nm²; no bond to the surface; its class is unchecked against measurements", "r²SCAN+rVV10": -0.13, "rev-vdW-DF2": -0.11, "RPBE-D3": -0.14, "HSE06-D3": -0.14, "ωB97M-V": -0.13}, {"member": "β-Si₃N₄(0001) with 6.0 OH and 6.0 NH per nm²", "note": "0.7 per nm²; no bond to the surface; counted from a metastable form of the clean slab; its class is unchecked against measurements", "r²SCAN+rVV10": -0.16, "rev-vdW-DF2": -0.13, "RPBE-D3": -0.15, "HSE06-D3": -0.16, "ωB97M-V": -0.16}], "agreement": {"margin": 0.05, "all methods": {"on_each_member's_sign": {"agree": 4, "disagree": 0}, "on_each_pair's_order": {"agree": 3, "disagree": 0, "too_close_to_tell": 3}}, "rev-vdW-DF2 against r²SCAN+rVV10": {"on_each_member's_sign": {"agree": 4, "disagree": 0}, "on_each_pair's_order": {"agree": 3, "disagree": 0, "too_close_to_tell": 3}, "mean_difference": 0.045, "mean_absolute_difference_as_percent_of_the_mean_size": 16.8, "mean_absolute_difference_in_changes_between_members_as_percent_of_their_mean_size": 19.0}, "RPBE-D3 against r²SCAN+rVV10": {"on_each_member's_sign": {"agree": 4, "disagree": 0}, "on_each_pair's_order": {"agree": 3, "disagree": 0, "too_close_to_tell": 3}, "mean_difference": 0.05, "mean_absolute_difference_as_percent_of_the_mean_size": 20.6, "mean_absolute_difference_in_changes_between_members_as_percent_of_their_mean_size": 43.5}, "HSE06-D3 against r²SCAN+rVV10": {"on_each_member's_sign": {"agree": 4, "disagree": 0}, "on_each_pair's_order": {"agree": 3, "disagree": 0, "too_close_to_tell": 3}, "mean_difference": 0.005, "mean_absolute_difference_as_percent_of_the_mean_size": 3.7, "mean_absolute_difference_in_changes_between_members_as_percent_of_their_mean_size": 8.2}, "ωB97M-V against r²SCAN+rVV10": {"on_each_member's_sign": {"agree": 4, "disagree": 0}, "on_each_pair's_order": {"agree": 3, "disagree": 0, "too_close_to_tell": 3}, "mean_difference": 0.02, "mean_absolute_difference_as_percent_of_the_mean_size": 7.5, "mean_absolute_difference_in_changes_between_members_as_percent_of_their_mean_size": 16.3}}}]}